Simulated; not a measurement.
{"formula": "HfAs2O7", "space_group": "C2/c", "property": "orbital make-up of the electronic states", "method": {"name": "r²SCAN, with Löwdin's projections of the states", "program": "our DFT code", "known_error": "In our tests on 61 crystals, our DFT code and VASP agreed within 0.05 eV on a centre and 1 point on a share nine times in ten, but another choice of orbitals often changes a share by 10 to 60% of itself, and typically moves a centre by 0.1 eV, or by 0.3 for an early metal's d and 0.7 for a metal's p."}, "notes": ["Our DFT code projects the states on free atoms' orbitals, made orthogonal by Löwdin's method, and our own script averages over energy, so counts and shares are approximate.", "A shell's centre is the mean energy of the middle 80% of its filled states, over all its element's atoms, and its marks are the means around their 10% and 90% points. Its count includes its share of the bonds, so a formally empty shell has one too.", "What a shell has below the lowest energy that is counted, as in the 2s bands of N, O and F, is left out, so its count can be short.", "Energies are from the valence-band top, and states are counted down to −12 eV, or −17 for As 4s. A shell may have gaps between its marks, so its centre is a mean and needn't be a level. Weight in a distant band can pull a mark far out, and the centre too.", "The shares of the highest filled and the lowest empty state are means over any states that are degenerate with them. Those within 0.3 eV can differ, since a flatter band nearby can outweigh that state.", "These states are calculated without spin–orbit coupling, which would split Hf 5d.", "The remaining notes are on the crystal's structure and ground state.", "The gap in r²SCAN is typically 20 to 30% too narrow, by our tests."], "caution": "Some of these results are doubtful; see the notes after them.", "values": {"filled_shells": {"Hf 5d": {"electrons_per_atom": 1.7, "centre_eV": -3.2, "lower_mark_eV": -6.5, "upper_mark_eV": -1.2}, "As 4s": {"electrons_per_atom": 0.5, "centre_eV": -8.52, "lower_mark_eV": -9.6, "upper_mark_eV": -6.8}, "As 4p": {"electrons_per_atom": 1.2, "centre_eV": -4.64, "lower_mark_eV": -6.6, "upper_mark_eV": -2.3}, "O 2p": {"electrons_per_atom": 4.9, "centre_eV": -2.16, "lower_mark_eV": -5.8, "upper_mark_eV": -0.4}}, "shares_within_0.3_eV_of_the_valence_band_top_percent": {"O 2p": 98, "the rest": 1}, "shares_within_0.3_eV_of_the_conduction_band_bottom_percent": {"As 4s": 33, "O 2p": 21, "Hf 5d": 4, "As 4p": 1, "the rest": 40}, "shares_of_the_highest_filled_state_percent": {"O 2p": 98, "the rest": 1}, "shares_of_the_lowest_empty_state_percent": {"As 4s": 32, "O 2p": 19, "Hf 5d": 3, "the rest": 45}}, "structure": {"cell": {"a": 7.126, "b": 8.267, "c": 9.793, "beta": 103.17}, "sites": [["Hf", "4a", 0, 0, 0], ["As", "8f", 0.1895, 0.364, 0.2012], ["O", "4e", 0, 0.4667, 0.25], ["O", "8f", 0.1037, 0.1882, 0.1315], ["O", "8f", 0.1434, 0.16, 0.6505], ["O", "8f", 0.2411, 0.017, 0.9147]], "relaxed_in": "r²SCAN", "starting_structure": "a guess, made by putting other elements into another crystal's structure, and relaxing or resizing it with learned potentials"}, "ground_state": {"method": "r²SCAN", "program": "our DFT code", "energy_above_hull_meV_per_atom": 5, "magnetic_order": "none"}, "notes_on_the_results": {"notes": ["The rest of the states lies in shells that aren't named, such as most elements' outer s, or in no orbital, as between the atoms. At the conduction-band bottom it is so large that the named shells are a poor description. Most metals' empty p shells aren't projected on, so their neighbours' counts and shares take in part of that weight.", "The remaining notes are on the crystal's structure and ground state.", "The crystal lies 5 meV per atom above another structure of this formula, one built by analogy with a form of TiAs₂O₇, in space group P2_1/c."]}, "run_times": {"this_property": ["Our DFT code, r²SCAN single point with density of states (20 atoms, 75 k-points, 726-point k-mesh for the density of states): 39 s on 16 vCPUs (AMD EPYC)."]}}